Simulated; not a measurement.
{"series": "Paramagnetic pairs with As on a site of N in wurtzite GaN, at the charge -1", "what_changes": "its partner (a small v is a vacancy)", "about": "These values are gathered from the members' own records, and the series may have further members that aren't given here. A pair of members is compared in the methods that have both. The methods disagree on it if two put it in opposite orders, each by more than any stated margin, and it's otherwise too close to tell if one is within that margin. Signs are counted likewise. A percentage is null where the mean size is within the margin. Agreement between methods doesn't show that they're right.", "quantities": [{"quantity": "the principal hyperfine coupling of ⁶⁹Ga, for the shell and along the axis where it's largest in HSE06, in MHz", "methods_and_checks": ["These are calculated by DFT in VASP, in HSE06, a dielectric-dependent PBE0, r²SCAN and PBEsol, all at HSE06's static structure, with no spin–orbit coupling. Even in the hybrids, a small isotropic part can be off by tens of per cent or more for that reason, as each record's tests on radicals show. Each cell has one k-point. For the same spin density a coupling goes as 1/S. Against measured couplings, HSE06's median error in size was 7% for nuclei other than transition-metal guests' own, which passed our check, and 39% for those, which missed it: d³ and d⁵ ions were too small, and the d⁷ and d⁸ ions of Co, Ni and Cu too large."], "members": [{"member": "Fe_Ga, S = 2", "note": "averaged over more symmetry than its spin has in this cell. In PBEsol this coupling differs between the one k-point and a mesh by 13% of the larger.", "HSE06": 17.4, "DD-PBE0": 19.3, "r²SCAN": 23.8, "PBEsol": 29.3}, {"member": "Li_Ga, S = 1/2", "HSE06": -14.0, "DD-PBE0": -13.9, "r²SCAN": -17.4, "PBEsol": -15.2}, {"member": "Mn_Ga, S = 5/2", "note": "In PBEsol this coupling differs between the one k-point and a mesh by 12% of the larger.", "HSE06": 19.2, "DD-PBE0": 21.3, "r²SCAN": 27.0, "PBEsol": 32.5}], "agreement": {"margin": 1.0, "all methods": {"on_each_member's_sign": {"agree": 3, "disagree": 0}, "on_each_pair's_order": {"agree": 3, "disagree": 0}}, "DD-PBE0 against HSE06": {"on_each_member's_sign": {"agree": 3, "disagree": 0}, "on_each_pair's_order": {"agree": 3, "disagree": 0}, "mean_difference": 1.37, "mean_absolute_difference_as_percent_of_the_mean_size": 8.1, "mean_absolute_difference_in_changes_between_members_as_percent_of_their_mean_size": 6.0}, "r²SCAN against HSE06": {"on_each_member's_sign": {"agree": 3, "disagree": 0}, "on_each_pair's_order": {"agree": 3, "disagree": 0}, "mean_difference": 3.6, "mean_absolute_difference_as_percent_of_the_mean_size": 34.8, "mean_absolute_difference_in_changes_between_members_as_percent_of_their_mean_size": 33.7}, "PBEsol against HSE06": {"on_each_member's_sign": {"agree": 3, "disagree": 0}, "on_each_pair's_order": {"agree": 3, "disagree": 0}, "mean_difference": 8.0, "mean_absolute_difference_as_percent_of_the_mean_size": 52.2, "mean_absolute_difference_in_changes_between_members_as_percent_of_their_mean_size": 43.7}}}, {"quantity": "the principal hyperfine coupling of ¹⁴N, for the shell and along the axis where it's largest in HSE06, in MHz", "methods_and_checks": ["These are calculated by DFT in VASP, in HSE06, a dielectric-dependent PBE0, r²SCAN and PBEsol, all at HSE06's static structure, with no spin–orbit coupling. Even in the hybrids, a small isotropic part can be off by tens of per cent or more for that reason, as each record's tests on radicals show. Each cell has one k-point. For the same spin density a coupling goes as 1/S. Against measured couplings, HSE06's median error in size was 7% for nuclei other than transition-metal guests' own, which passed our check, and 39% for those, which missed it: d³ and d⁵ ions were too small, and the d⁷ and d⁸ ions of Co, Ni and Cu too large."], "members": [{"member": "Fe_Ga, S = 2", "note": "averaged over more symmetry than its spin has in this cell", "HSE06": 5.59, "DD-PBE0": 5.88, "r²SCAN": 6.56, "PBEsol": 7.32}, {"member": "Li_Ga, S = 1/2", "HSE06": 23.0, "DD-PBE0": 22.6, "r²SCAN": 25.9, "PBEsol": 21.2}, {"member": "Mn_Ga, S = 5/2", "HSE06": 5.88, "DD-PBE0": 6.21, "r²SCAN": 7.13, "PBEsol": 7.86}], "agreement": {"margin": 1.0, "all methods": {"on_each_member's_sign": {"agree": 3, "disagree": 0}, "on_each_pair's_order": {"agree": 2, "disagree": 0, "too_close_to_tell": 1}}, "DD-PBE0 against HSE06": {"on_each_member's_sign": {"agree": 3, "disagree": 0}, "on_each_pair's_order": {"agree": 2, "disagree": 0, "too_close_to_tell": 1}, "mean_difference": 0.0733, "mean_absolute_difference_as_percent_of_the_mean_size": 3.0, "mean_absolute_difference_in_changes_between_members_as_percent_of_their_mean_size": 4.2}, "r²SCAN against HSE06": {"on_each_member's_sign": {"agree": 3, "disagree": 0}, "on_each_pair's_order": {"agree": 2, "disagree": 0, "too_close_to_tell": 1}, "mean_difference": 1.71, "mean_absolute_difference_as_percent_of_the_mean_size": 14.9, "mean_absolute_difference_in_changes_between_members_as_percent_of_their_mean_size": 11.1}, "PBEsol against HSE06": {"on_each_member's_sign": {"agree": 3, "disagree": 0}, "on_each_pair's_order": {"agree": 2, "disagree": 0, "too_close_to_tell": 1}, "mean_difference": 0.637, "mean_absolute_difference_as_percent_of_the_mean_size": 16.0, "mean_absolute_difference_in_changes_between_members_as_percent_of_their_mean_size": 21.7}}}]}